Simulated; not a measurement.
{"material": "F-43m ScPtSb(100) on Amm2 BaTiO₃(100)", "family": "junctions of semiconductors and insulators", "design": {"substrate": "BaTiO3 Amm2", "film": "ScPtSb", "fit": 1}, "method": "One abrupt interface between two stoichiometric slabs in vacuum, at 0 K, with the film strained to the substrate. Indices are on the axes of each space group's standard setting. Each crystal was relaxed beforehand in r²SCAN+rVV10 in VASP. The learned potential PET-MAD ranked its faces and endings, and with D3 chose the arrangement, and but for magnetic metals and some other magnets set the film's thinning and inner displacements and each slab's far face, which DFT holds as they are. r²SCAN+rVV10 in our DFT code (PAW, 480 eV, dipole correction) relaxed up to 6 Å on each side of the interface, and the same atoms of each slab alone, for up to three pairs of endings. The values are those of the pair with the highest work of separation less the cost of its two cuts, which is the potential's less what the bare slabs gain in DFT. Band edges are those of the unstrained bulk crystals in HSE06, plus any spin–orbit shift from r²SCAN in VASP, lined up by the atoms' potentials in each slab's middle, and followed to the interface along any field there.", "check_against_measurements": {"summary": "The valence offsets were compared with published measurements on 103 pairs, whatever face was measured, and the conduction offsets on 40, many of them derived from measured gaps. They were 0.91 and 0.93 eV off (root mean square). Half of the valence offsets were within 0.38 eV, but 19 missed by over 1 eV, and the worst by 3.9 eV. Sorted afterwards, those with a face that is said to be made neutral by a partly filled plane, or with a warning of a field, did no better than predicting no change, and those with a gap of over 6 eV were about 1.2 eV off. The work and the dipole are unchecked. About a fifth of the library was added after this comparison: most of its magnets, ordered alloys and semimetals, every crystal of over 24 atoms, and those with Pr, Nd or a noble gas.", "properties": {"valence offset": {"bar": "missed, with a mean error in a change of 0.92 eV, against a bar of 0.35 and 1.76 for predicting no change", "least_change_taken_as_resolved": "0.95 eV"}, "conduction offset": {"bar": "missed, with a mean error in a change of 0.70 eV, against a bar of 0.35 and 1.42 for predicting no change", "least_change_taken_as_resolved": "0.95 eV"}}}, "known_limit": "Our DFT code often warns that a k-mesh, which is shifted off Γ, lacks the crystal's symmetry. For 107 bulk crystals with that warning, the HSE06 gaps were within 0.1 eV of VASP's. Its effect on the slabs is untested.", "warnings": ["Nothing tests how far the two crystals would react in time, or whether this interface could be grown. Other faces, endings or oxygen contents can give very different values."], "caution": "Some of these results are doubtful; see the notes after them.", "substrate": {"formula": "BaTiO3", "space_group": "Amm2", "lattice_lengths_A": [3.972, 5.668, 5.683], "face": "(100)", "cells_in_the_ending": 1, "outer_planes_before_relaxing": "TiO₂, BaO at 2.0 Å", "on_the_relaxed_bare_face": "each element's outermost atom lies at a depth of 0.0 Å for O, 0.1 Å for Ti and 1.9 Å for Ba", "hse06_gap_eV": 3.52, "r2scan_rvv10_gap_without_spin_orbit_coupling_eV": 2.44, "spin_orbit_coupling_included": true, "bare_ionisation_energy_eV": 7.51, "bare_electron_affinity_eV": 4.0}, "film": {"formula": "ScPtSb", "space_group": "F-43m", "lattice_lengths_A": [6.338, 6.338, 6.338], "face": "(100)", "cells_in_the_ending": 2, "outer_planes_before_relaxing": "Pt, Sc₂Sb₂ at 1.6 Å", "on_the_relaxed_bare_face": "each element's outermost atom lies at a depth of 0.0 Å for Pt, 1.0 Å for Sb and 1.2 Å for Sc", "note": "The lattice lengths are the unstrained crystal's, and the bare levels the strained film's.", "hse06_gap_eV": 0.78, "r2scan_rvv10_gap_without_spin_orbit_coupling_eV": 0.75, "spin_orbit_coupling_included": true, "bare_ionisation_energy_eV": 3.99, "bare_electron_affinity_eV": 3.22}, "fit": "4 cells of ScPtSb(100) on 5 of BaTiO₃(100), with [01-1] along [031], in 80.5 Å² and 209 atoms; the film is strained by +0.2% and +0.0% in the plane and +0.0% along its normal", "values": {"valence_offset_eV": 3.75, "conduction_offset_eV": 1.01, "work_of_separation_J_per_m2": 1.08, "shortest_distance_across_A": 1.99, "interface_dipole_eV": 0.23, "alignment": "a broken gap (type III), with the lower conduction edge in BaTiO₃ and the higher valence edge in ScPtSb"}, "standard_errors": {"valence_offset_eV": 0.2, "conduction_offset_eV": 0.2, "interface_dipole_eV": 0.2}, "definitions": {"valence_offset_eV": "The film's valence edge less the substrate's.", "conduction_offset_eV": "The film's conduction edge less the substrate's.", "work_of_separation_J_per_m2": "The energy to part the interface into two relaxed slabs, with the film still strained.", "shortest_distance_across_A": "The shortest distance between an atom of the substrate and one of the film.", "interface_dipole_eV": "How far joining raises the film's levels against the substrate's, from where a common vacuum level puts them.", "standard_errors": "Rough allowances for tied endings, a field in a slab, charge in r²SCAN's bands or a semimetal's gap on the k-mesh. They aren't statistical, and leave out the method's own error."}, "search": ["the learned potential PET-MAD, with D3's dispersion, relaxed 32 placings of 2 pairs of endings, and has a work of separation of 1.19 J/m² for this one", "BaTiO₃ ends, before relaxing and in one cell of its face, in TiO₂, BaO at 2.0 Å", "ScPtSb(100) is made neutral by a partly filled outer plane, and ends, before relaxing and in 2 cells of its face, in Pt, Sc₂Sb₂ at 1.6 Å"], "other_endings": ["in the same DFT with BaTiO₃ ending in BaO, TiO₂ at 2.0 Å, which ranks 0.45 J/m² behind: valence offset +1.75 eV, conduction offset −0.99 eV, dipole +1.84 eV and work of separation 0.63 J/m², with a bare ionisation energy of 3.91 eV for BaTiO₃ and Pt–O nearest across (its joined cell's furthest atom, of Pt, moved 0.82 Å)"], "bonding": "shortest distance across 1.99 Å (Sc–O, the film's atom first); contacts within 1.17 times their covalent radii and 0.7 Å of both atoms' shortest: Sc–O 2.5 per nm² at 1.99–2.02 Å, Pt–O 2.5 per nm² at 2.12–2.14 Å, Pt–Ti 2.5 per nm² at 2.57–2.77 Å, Sb–Ti 1.2 per nm² at 3.42 Å, Sc–Ti 1.2 per nm² at 3.56 Å", "structure": {"cell_A": [[-8.016, 4.013, 0.0], [-4.035, -8.027, 0.0], [0.0, 0.0, 56.0]], "symbols": "Ba O Ti O O Ba O Ti O O Ba O Ti O O Ba O Ti O O Ba O Ti O O Ba O Ti O O Ba O Ti O O Ba O Ti O O Ba O Ti O O Ba O Ti O O Ba O Ti O O Ba O Ti O O Ba O Ti O O Ba O Ti O O Ba O Ti O O Ba O Ti O O Ba O Ti O O Ba O Ti O O Ba O Ti O O Ba O Ti O O Ba O Ti O O Ba O Ti O O Ba O Ti O O Ba O Ti O O Ba O Ti O O Pt Sc Sb Sc Sb Pt Pt Sc Sb Sc Sb Pt Pt Sc Sb Sc Sb Pt Pt Sc Sb Sc Sb Pt Pt Sc Sb Sc Sb Pt Pt Sc Sb Sc Sb Pt Pt Sc Sb Sc Sb Pt Pt Sc Sb Sc Sb Pt Pt Sc Sb Sc Sb Pt Pt Sc Sb Sc Sb Pt Pt Sc Sb Sc Sb Pt Pt Sc Sb Sc Sb Pt Pt Sc Sb Sc Sb Pt Pt Sc Sb Sc Sb Pt", "substrate_atoms": 125, "positions_from_the_learned_potential_A": [[-8.03, -4.02, 7.5], [-5.97, -1.95, 7.46], [-6.05, -2.04, 9.35], [-5.99, -3.95, 9.36], [-7.97, -1.97, 9.36], [-8.03, -4.01, 11.4], [-5.97, -1.95, 11.39], [-6.07, -2.05, 13.36], [-5.98, -3.93, 13.36], [-7.95, -1.96, 13.36], [-8.03, -4.01, 15.35], [-5.97, -1.95, 15.35], [-6.07, -2.05, 17.33], [-5.98, -3.93, 17.33], [-7.95, -1.96, 17.33], [-8.03, -4.01, 19.32], [-5.97, -1.95, 19.32], [-6.04, -2.05, 21.25], [-5.98, -3.91, 21.32], [-7.94, -1.95, 21.33], [-8.03, -3.96, 23.26], [-5.95, -1.95, 23.38], [-5.73, -2.35, 25.25], [-5.84, -4.13, 25.29], [-7.96, -1.94, 25.23], [-8.02, -0.0, 7.5], [-5.96, 2.06, 7.46], [-6.04, 1.97, 9.35], [-5.98, 0.07, 9.36], [-7.96, 2.05, 9.36], [-8.02, 0.0, 11.4], [-5.96, 2.06, 11.39], [-6.06, 1.97, 13.36], [-5.97, 0.08, 13.36], [-7.94, 2.06, 13.36], [-8.02, 0.01, 15.35], [-5.96, 2.06, 15.35], [-6.06, 1.97, 17.33], [-5.97, 0.08, 17.33], [-7.94, 2.06, 17.33], [-8.02, 0.01, 19.32], [-5.96, 2.06, 19.32], [-6.06, 1.97, 21.26], [-5.96, 0.09, 21.32], [-7.93, 2.07, 21.31], [-7.94, 0.0, 23.31], [-5.99, 2.01, 23.36], [-6.16, 2.27, 25.24], [-5.98, 0.8, 26.3], [-8.02, 2.16, 25.12], [-4.02, -4.02, 7.5], [-1.96, -1.95, 7.46], [-2.04, -2.04, 9.35], [-9.99, 0.07, 9.36], [-3.95, -1.97, 9.36], [-4.02, -4.01, 11.4], [-1.96, -1.95, 11.39], [-2.05, -2.05, 13.36], [-9.98, 0.08, 13.36], [-3.94, -1.96, 13.36], [-4.02, -4.01, 15.35], [-1.96, -1.95, 15.35], [-2.05, -2.05, 17.33], [-9.98, 0.08, 17.33], [-3.94, -1.96, 17.33], [-4.02, -4.01, 19.32], [-1.96, -1.95, 19.32], [-2.05, -2.04, 21.23], [-9.96, 0.08, 21.32], [-3.94, -1.97, 21.3], [-3.95, -4.04, 23.25], [-1.98, -1.92, 23.23], [-1.93, -2.07, 25.07], [-9.9, 0.16, 25.15], [-3.93, -1.95, 25.26], [-4.01, -0.0, 7.5], [-5.98, -5.96, 7.46], [-6.06, -6.05, 9.35], [-1.97, 0.07, 9.36], [-7.98, -5.98, 9.36], [-4.01, 0.0, 11.4], [-5.98, -5.96, 11.39], [-6.08, -6.06, 13.36], [-1.96, 0.08, 13.36], [-7.96, -5.97, 13.36], [-4.01, 0.01, 15.35], [-5.98, -5.97, 15.35], [-6.08, -6.06, 17.33], [-1.96, 0.08, 17.33], [-7.96, -5.97, 17.33], [-4.01, 0.01, 19.32], [-5.98, -5.97, 19.32], [-6.09, -6.06, 21.27], [-1.97, 0.09, 21.3], [-7.96, -5.96, 21.33], [-4.03, 0.01, 23.3], [-5.93, -5.96, 23.31], [-6.31, -6.03, 25.22], [-1.96, 0.1, 25.14], [-8.03, -5.91, 25.13], [-8.01, 4.01, 7.5], [-9.98, -1.95, 7.46], [-10.07, -2.04, 9.35], [-10.0, -3.95, 9.36], [-3.96, -5.98, 9.36], [-12.04, -4.01, 11.4], [-9.98, -1.95, 11.39], [-10.08, -2.05, 13.36], [-10.0, -3.93, 13.36], [-3.95, -5.97, 13.36], [-12.05, -4.01, 15.35], [-9.98, -1.95, 15.35], [-10.08, -2.05, 17.33], [-10.0, -3.93, 17.33], [-3.95, -5.97, 17.33], [-12.05, -4.01, 19.32], [-9.98, -1.95, 19.32], [-10.06, -2.03, 21.22], [-9.98, -3.92, 21.33], [-3.92, -5.96, 21.29], [-4.03, -7.95, 23.26], [-10.07, -1.95, 23.4], [-9.87, -1.95, 25.26], [-9.95, -3.89, 25.32], [-3.48, -5.77, 26.16], [-6.13, -4.46, 48.54], [-8.17, -3.44, 47.37], [-9.21, -0.6, 47.56], [-4.1, -5.48, 47.37], [-11.07, -4.3, 47.56], [-3.12, -3.46, 45.85], [-5.13, -7.47, 45.85], [-11.14, -4.45, 44.29], [-4.13, -5.46, 44.27], [-7.14, -6.47, 44.29], [-2.11, -1.45, 44.27], [-6.13, -4.46, 42.71], [-10.14, -2.45, 42.71], [-8.14, -3.45, 41.12], [-7.14, -6.46, 41.13], [-4.13, -5.46, 41.12], [-11.15, -4.46, 41.13], [-3.12, -3.46, 39.54], [-5.14, -7.47, 39.54], [-5.12, -2.45, 37.95], [-4.13, -5.46, 37.96], [-7.14, -6.46, 37.95], [-2.11, -1.45, 37.96], [-6.13, -4.46, 36.37], [-10.14, -2.45, 36.37], [-8.14, -3.45, 34.78], [-7.14, -6.46, 34.79], [-4.13, -5.46, 34.78], [-11.15, -4.46, 34.79], [-3.12, -3.46, 33.2], [-5.14, -7.47, 33.2], [-5.12, -2.44, 31.62], [-4.12, -5.46, 31.59], [-7.13, -6.45, 31.61], [-2.12, -1.44, 31.66], [-6.11, -4.45, 30.03], [-10.15, -2.47, 30.02], [-2.18, -1.56, 28.59], [-7.12, -6.41, 28.46], [-3.97, -5.44, 28.08], [-7.11, 3.51, 28.51], [-1.18, 0.25, 27.11], [-8.12, 1.56, 48.54], [-2.14, -1.43, 47.37], [-3.18, 1.4, 47.56], [-6.09, 0.54, 47.37], [-5.05, -2.3, 47.56], [-9.14, -5.46, 45.85], [-7.12, -1.45, 45.85], [-5.12, -2.45, 44.29], [-6.12, 0.56, 44.27], [-9.13, -0.45, 44.29], [-8.13, -3.46, 44.27], [-8.12, 1.56, 42.71], [-4.11, -0.45, 42.71], [-2.11, -1.45, 41.12], [-9.13, -0.44, 41.13], [-6.12, 0.56, 41.12], [-5.12, -2.45, 41.13], [-9.14, -5.46, 39.54], [-7.13, -1.45, 39.54], [-11.15, -4.46, 37.95], [-6.12, 0.56, 37.96], [-9.13, -0.44, 37.95], [-8.14, -3.45, 37.96], [-8.12, 1.56, 36.37], [-4.11, -0.45, 36.37], [-2.11, -1.45, 34.78], [-9.13, -0.44, 34.79], [-6.12, 0.56, 34.78], [-5.12, -2.45, 34.79], [-9.14, -5.46, 33.2], [-7.13, -1.45, 33.2], [-11.15, -4.45, 31.64], [-6.11, 0.56, 31.62], [-9.14, -0.47, 31.63], [-8.13, -3.46, 31.62], [-8.12, 1.57, 30.12], [-4.12, -0.4, 30.05], [-8.18, -3.58, 28.49], [-9.19, -0.38, 28.51], [-6.08, 0.64, 28.27], [-5.09, -2.47, 28.5], [-7.17, -1.61, 27.18]], "relaxed_positions_A": [[-8.03, -4.02, 7.5], [-5.97, -1.95, 7.46], [-6.05, -2.04, 9.35], [-5.99, -3.95, 9.36], [-7.97, -1.97, 9.36], [-8.03, -4.01, 11.4], [-5.97, -1.95, 11.39], [-6.07, -2.05, 13.36], [-5.98, -3.93, 13.36], [-7.95, -1.96, 13.36], [-8.03, -4.01, 15.35], [-5.97, -1.95, 15.35], [-6.07, -2.05, 17.33], [-5.98, -3.93, 17.33], [-7.95, -1.96, 17.33], [-8.03, -4.01, 19.32], [-5.97, -1.95, 19.32], [-6.03, -2.05, 21.28], [-5.97, -3.92, 21.31], [-7.95, -1.95, 21.33], [-8.03, -3.96, 23.27], [-5.93, -1.96, 23.34], [-5.77, -2.34, 25.25], [-5.86, -4.13, 25.3], [-7.88, -1.93, 25.18], [-8.02, -0.0, 7.5], [-5.96, 2.06, 7.46], [-6.04, 1.97, 9.35], [-5.98, 0.07, 9.36], [-7.96, 2.05, 9.36], [-8.02, 0.0, 11.4], [-5.96, 2.06, 11.39], [-6.06, 1.97, 13.36], [-5.97, 0.08, 13.36], [-7.94, 2.06, 13.36], [-8.02, 0.01, 15.35], [-5.96, 2.06, 15.35], [-6.06, 1.97, 17.33], [-5.97, 0.08, 17.33], [-7.94, 2.06, 17.33], [-8.02, 0.01, 19.32], [-5.96, 2.06, 19.32], [-6.05, 1.98, 21.28], [-5.96, 0.09, 21.31], [-7.93, 2.07, 21.31], [-7.94, 0.01, 23.31], [-5.99, 2.02, 23.37], [-6.13, 2.27, 25.27], [-6.0, 0.77, 26.3], [-8.0, 2.16, 25.12], [-4.02, -4.02, 7.5], [-1.96, -1.95, 7.46], [-2.04, -2.04, 9.35], [-9.99, 0.07, 9.36], [-3.95, -1.97, 9.36], [-4.02, -4.01, 11.4], [-1.96, -1.95, 11.39], [-2.05, -2.05, 13.36], [-9.98, 0.08, 13.36], [-3.94, -1.96, 13.36], [-4.02, -4.01, 15.35], [-1.96, -1.95, 15.35], [-2.05, -2.05, 17.33], [-9.98, 0.08, 17.33], [-3.94, -1.96, 17.33], [-4.02, -4.01, 19.32], [-1.96, -1.95, 19.32], [-2.04, -2.04, 21.26], [-9.96, 0.07, 21.32], [-3.94, -1.97, 21.29], [-3.94, -4.04, 23.28], [-1.98, -1.93, 23.23], [-1.91, -2.05, 25.09], [-9.88, 0.16, 25.15], [-3.95, -1.95, 25.26], [-4.01, -0.0, 7.5], [-5.98, -5.96, 7.46], [-6.06, -6.05, 9.35], [-1.97, 0.07, 9.36], [-7.98, -5.98, 9.36], [-4.01, 0.0, 11.4], [-5.98, -5.96, 11.39], [-6.08, -6.06, 13.36], [-1.96, 0.08, 13.36], [-7.96, -5.97, 13.36], [-4.01, 0.01, 15.35], [-5.98, -5.97, 15.35], [-6.08, -6.06, 17.33], [-1.96, 0.08, 17.33], [-7.96, -5.97, 17.33], [-4.01, 0.01, 19.32], [-5.98, -5.97, 19.32], [-6.08, -6.05, 21.28], [-1.96, 0.09, 21.3], [-7.95, -5.96, 21.33], [-4.02, -0.01, 23.31], [-5.92, -5.96, 23.31], [-6.31, -6.04, 25.2], [-1.96, 0.09, 25.12], [-8.03, -5.94, 25.12], [-8.01, 4.01, 7.5], [-9.98, -1.95, 7.46], [-10.07, -2.04, 9.35], [-10.0, -3.95, 9.36], [-3.96, -5.98, 9.36], [-12.04, -4.01, 11.4], [-9.98, -1.95, 11.39], [-10.08, -2.05, 13.36], [-10.0, -3.93, 13.36], [-3.95, -5.97, 13.36], [-12.05, -4.01, 15.35], [-9.98, -1.95, 15.35], [-10.08, -2.05, 17.33], [-10.0, -3.93, 17.33], [-3.95, -5.97, 17.33], [-12.05, -4.01, 19.32], [-9.98, -1.95, 19.32], [-10.05, -2.02, 21.24], [-9.98, -3.92, 21.33], [-3.92, -5.96, 21.29], [-4.01, -7.95, 23.27], [-10.07, -1.95, 23.41], [-9.86, -1.95, 25.28], [-9.9, -3.86, 25.35], [-3.5, -5.77, 26.16], [-6.16, -4.46, 48.57], [-8.19, -3.44, 47.39], [-9.23, -0.6, 47.58], [-4.12, -5.48, 47.39], [-11.1, -4.31, 47.58], [-3.14, -3.46, 45.87], [-5.16, -7.47, 45.87], [-11.17, -4.46, 44.31], [-4.15, -5.46, 44.3], [-7.16, -6.47, 44.32], [-2.13, -1.45, 44.3], [-6.16, -4.46, 42.73], [-10.16, -2.45, 42.73], [-8.16, -3.46, 41.15], [-7.17, -6.46, 41.15], [-4.15, -5.46, 41.15], [-11.17, -4.46, 41.15], [-3.14, -3.46, 39.56], [-5.16, -7.47, 39.56], [-5.15, -2.45, 37.98], [-4.15, -5.46, 37.98], [-7.16, -6.47, 37.98], [-2.14, -1.45, 37.98], [-6.16, -4.46, 36.39], [-10.16, -2.45, 36.39], [-8.16, -3.46, 34.81], [-7.17, -6.46, 34.81], [-4.15, -5.46, 34.81], [-11.17, -4.46, 34.81], [-3.14, -3.46, 33.22], [-5.16, -7.47, 33.22], [-5.15, -2.44, 31.64], [-4.16, -5.46, 31.59], [-7.15, -6.46, 31.63], [-2.15, -1.45, 31.68], [-6.16, -4.44, 30.06], [-10.18, -2.49, 30.04], [-2.22, -1.54, 28.6], [-7.18, -6.4, 28.49], [-4.0, -5.42, 28.08], [-7.16, 3.49, 28.51], [-1.24, 0.3, 27.13], [-8.15, 1.56, 48.57], [-2.16, -1.43, 47.39], [-3.21, 1.4, 47.58], [-6.11, 0.54, 47.39], [-5.07, -2.3, 47.58], [-9.17, -5.46, 45.87], [-7.15, -1.45, 45.87], [-5.14, -2.45, 44.31], [-6.14, 0.56, 44.3], [-9.16, -0.45, 44.32], [-8.16, -3.46, 44.3], [-8.15, 1.56, 42.73], [-4.14, -0.45, 42.73], [-2.13, -1.45, 41.15], [-9.16, -0.44, 41.15], [-6.14, 0.56, 41.15], [-5.15, -2.45, 41.15], [-9.17, -5.46, 39.56], [-7.15, -1.45, 39.56], [-11.17, -4.46, 37.98], [-6.14, 0.56, 37.98], [-9.16, -0.45, 37.98], [-8.16, -3.45, 37.98], [-8.15, 1.56, 36.39], [-4.14, -0.45, 36.39], [-2.13, -1.45, 34.81], [-9.16, -0.44, 34.81], [-6.14, 0.56, 34.81], [-5.15, -2.45, 34.81], [-9.17, -5.46, 33.22], [-7.15, -1.45, 33.22], [-11.17, -4.45, 31.65], [-6.15, 0.56, 31.64], [-9.16, -0.47, 31.65], [-8.16, -3.46, 31.64], [-8.15, 1.56, 30.14], [-4.15, -0.43, 30.09], [-8.23, -3.58, 28.48], [-9.24, -0.37, 28.55], [-6.09, 0.64, 28.29], [-5.15, -2.47, 28.51], [-7.28, -1.58, 27.18]], "largest_force_eV_per_A": 0.043}, "notes_on_the_results": {"warnings": ["The slab of BaTiO₃ carries a field, by which its levels are put 0.26 eV lower at the interface than in its middle. The values are less sure for that.", "ScPtSb's bare levels, and so the dipole, are those of its partly filled plane, and may be far from a real surface's. So may the line-up, where the crystals hardly bond.", "In r²SCAN's narrower gaps the two crystals' bands overlap, so charge that passes between them may make the offsets too small.", "The joined cell has rearranged, moving an atom of O in BaTiO₃ by 1.2 Å, and another search could end elsewhere.", "The crystals have begun to react or mix, and the values include that. These atoms have lost at least half of their shortest bonds to their own crystal, and are bonded to the other: 2 O of BaTiO₃ (from Ti to Sc)."]}, "run_times": ["structure search with the learned potential PET-MAD and D3 (209 atoms): 563 s on 16 vCPUs (AMD EPYC).", "r²SCAN+rVV10 potentials and edges of a bulk crystal in our DFT code, 2 runs (3 to 5 atoms): 5 to 17 s each on 16 vCPUs (AMD EPYC, Intel Xeon).", "HSE06 band edges of a bulk crystal in our DFT code, 2 runs (3 to 5 atoms): 10 to 19 s each on 16 vCPUs (AMD EPYC, Intel Xeon).", "r²SCAN+rVV10 relaxation of a slab in our DFT code, 5 runs (84 to 209 atoms): 45 to 1,245 s each on 16 vCPUs (AMD EPYC, Intel Xeon).", "r²SCAN+rVV10 single point of a slab in our DFT code, 2 runs (209 atoms): 519 to 734 s each on 60 vCPUs (AMD EPYC, Intel Xeon).", "r²SCAN+rVV10 single point of a slab in our DFT code, 3 runs (84 to 125 atoms): 113 to 185 s each on 16 vCPUs (AMD EPYC, Intel Xeon)."]}